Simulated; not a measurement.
{"material": "Imma Zn₂SnO₄(101) [spinel (111)] on R3m MoS₂(0001)", "family": "junctions of semiconductors and insulators", "design": {"substrate": "MoS2 R3m", "film": "Zn2SnO4", "fit": 1}, "method": "One abrupt interface between two stoichiometric slabs in vacuum, at 0 K, with the film strained to the substrate. Indices are on the axes of each space group's standard setting. Each crystal was relaxed beforehand in r²SCAN+rVV10 in VASP. The learned potential PET-MAD ranked its faces and endings, and with D3 chose the arrangement, and but for magnetic metals and some other magnets set the film's thinning and inner displacements and each slab's far face, which DFT holds as they are. r²SCAN+rVV10 in our DFT code (PAW, 480 eV, dipole correction) relaxed up to 6 Å on each side of the interface, and the same atoms of each slab alone, for up to three pairs of endings. The values are those of the pair with the highest work of separation less the cost of its two cuts, which is the potential's less what the bare slabs gain in DFT. Band edges are those of the unstrained bulk crystals in HSE06, plus any spin–orbit shift from r²SCAN in VASP, lined up by the atoms' potentials in each slab's middle, and followed to the interface along any field there.", "check_against_measurements": {"summary": "The valence offsets were compared with published measurements on 103 pairs, whatever face was measured, and the conduction offsets on 40, many of them derived from measured gaps. They were 0.91 and 0.93 eV off (root mean square). Half of the valence offsets were within 0.38 eV, but 19 missed by over 1 eV, and the worst by 3.9 eV. Sorted afterwards, those with a face that is said to be made neutral by a partly filled plane, or with a warning of a field, did no better than predicting no change, and those with a gap of over 6 eV were about 1.2 eV off. The work and the dipole are unchecked. About a fifth of the library was added after this comparison: most of its magnets, ordered alloys and semimetals, every crystal of over 24 atoms, and those with Pr, Nd or a noble gas.", "properties": {"valence offset": {"bar": "missed, with a mean error in a change of 0.92 eV, against a bar of 0.35 and 1.76 for predicting no change", "least_change_taken_as_resolved": "0.95 eV"}, "conduction offset": {"bar": "missed, with a mean error in a change of 0.70 eV, against a bar of 0.35 and 1.42 for predicting no change", "least_change_taken_as_resolved": "0.95 eV"}}}, "known_limit": "Our DFT code often warns that a k-mesh, which is shifted off Γ, lacks the crystal's symmetry. For 107 bulk crystals with that warning, the HSE06 gaps were within 0.1 eV of VASP's. Its effect on the slabs is untested.", "warnings": ["Zn₂SnO₄ is a small ordered cell, which stands for a crystal whose mixed atoms are usually disordered. Its gap and band edges may differ from a random one's by a few tenths of an eV.", "Nothing tests how far the two crystals would react in time, or whether this interface could be grown. Other faces, endings or oxygen contents can give very different values."], "caution": "Some of these results are doubtful; see the notes after them.", "substrate": {"formula": "MoS2", "space_group": "R3m", "lattice_lengths_A": [3.178, 3.178, 18.608], "face": "(0001)", "cells_in_the_ending": 1, "outer_planes_before_relaxing": "S, Mo at 1.6 Å", "on_the_relaxed_bare_face": "each element's outermost atom lies at a depth of 0.0 Å for S and 1.6 Å for Mo", "hse06_gap_eV": 1.41, "r2scan_rvv10_gap_without_spin_orbit_coupling_eV": 1.02, "spin_orbit_coupling_included": true, "bare_ionisation_energy_eV": 5.74, "bare_electron_affinity_eV": 4.33}, "film": {"formula": "Zn2SnO4", "space_group": "Imma", "lattice_lengths_A": [5.984, 6.236, 8.66], "face": "(101)", "cells_in_the_ending": 2, "outer_planes_before_relaxing": "Zn, Zn₂ at 0.7 Å, O₈ at 1.3 Å, Zn₂Sn₄ at 2.5 Å", "on_the_relaxed_bare_face": "each element's outermost atom lies at a depth of 0.0 Å for Zn, 0.1 Å for O and 1.2 Å for Sn", "note": "The lattice lengths are the unstrained crystal's, and the bare levels the strained film's.", "hse06_gap_eV": 2.82, "r2scan_rvv10_gap_without_spin_orbit_coupling_eV": 1.53, "spin_orbit_coupling_included": true, "bare_ionisation_energy_eV": 7.79, "bare_electron_affinity_eV": 4.97}, "fit": "2 cells of Zn₂SnO₄(101) on 8 of MoS₂(0001), with [1-1-1] along [1-210], in 70.0 Å² and 236 atoms; the film is strained by +4.6% and +1.9% in the plane and −2.5% along its normal", "values": {"valence_offset_eV": -0.17, "conduction_offset_eV": 1.23, "work_of_separation_J_per_m2": 0.44, "shortest_distance_across_A": 2.49, "interface_dipole_eV": 1.88, "alignment": "straddling (type I), with the lower conduction edge in MoS₂ and the higher valence edge in MoS₂"}, "standard_errors": {}, "definitions": {"valence_offset_eV": "The film's valence edge less the substrate's.", "conduction_offset_eV": "The film's conduction edge less the substrate's.", "work_of_separation_J_per_m2": "The energy to part the interface into two relaxed slabs, with the film still strained.", "shortest_distance_across_A": "The shortest distance between an atom of the substrate and one of the film.", "interface_dipole_eV": "How far joining raises the film's levels against the substrate's, from where a common vacuum level puts them."}, "search": ["the learned potential PET-MAD, with D3's dispersion, relaxed 32 placings, and has a work of separation of 0.56 J/m² for this one", "MoS₂ ends, before relaxing and in one cell of its face, in S, Mo at 1.6 Å", "Zn₂SnO₄(101) is made neutral by a partly filled outer plane, and ends, before relaxing and in 2 cells of its face, in Zn, Zn₂ at 0.7 Å, O₈ at 1.3 Å, Zn₂Sn₄ at 2.5 Å", "Zn₂SnO₄'s indices are on its ordered cell's axes, and its (101) is the (111) face of its parent spinel"], "other_endings": [], "bonding": "shortest distance across 2.49 Å (Zn–S, the film's atom first); contacts within 1.17 times their covalent radii and 0.7 Å of both atoms' shortest: Zn–S 4.3 per nm² at 2.49–2.65 Å", "structure": {"cell_A": [[6.355, 0.0, 0.0], [0.0, 11.007, 0.0], [0.0, 0.0, 60.48]], "symbols": "S Mo S S Mo S S Mo S S Mo S S Mo S S Mo S S Mo S S Mo S S Mo S S Mo S S Mo S S Mo S S Mo S S Mo S S Mo S S Mo S S Mo S S Mo S S Mo S S Mo S S Mo S S Mo S S Mo S S Mo S S Mo S S Mo S S Mo S S Mo S S Mo S S Mo S S Mo S S Mo S Zn Zn Zn O O O O O O O O Zn Sn Sn Zn Sn Sn O O O O O O O O Zn Zn Zn Zn Zn Zn O O O O O O O O Zn Sn Sn Zn Sn Sn O O O O O O O O Zn Zn Zn Zn Zn Zn O O O O O O O O Zn Sn Sn Zn Sn Sn O O O O O O O O Zn Zn Zn Zn Zn Zn O O O O O O O O Zn Sn Sn Zn Sn Sn O O O O O O O O Zn Zn Zn Zn Zn Zn O O O O O O O O Zn Sn Sn Zn Sn Sn O O O O O O O O Zn Zn Zn", "substrate_atoms": 96, "positions_from_the_learned_potential_A": [[1.59, 0.93, 6.82], [1.59, 2.76, 8.38], [1.59, 0.93, 9.93], [-0.0, 0.0, 12.97], [6.36, 1.83, 14.52], [0.0, 0.0, 16.08], [-0.0, 1.83, 19.17], [1.59, 0.92, 20.72], [0.0, 1.83, 22.28], [1.6, 0.91, 25.29], [1.59, 2.73, 26.86], [1.6, 0.91, 28.42], [4.76, 0.93, 6.82], [4.76, 2.76, 8.38], [4.76, 0.93, 9.93], [3.18, 0.0, 12.97], [3.18, 1.83, 14.52], [3.18, 0.0, 16.08], [3.18, 1.83, 19.17], [4.77, 0.92, 20.72], [3.18, 1.83, 22.28], [4.78, 0.91, 25.29], [4.79, 2.73, 26.85], [4.77, 0.91, 28.42], [3.18, 3.68, 6.82], [3.18, 5.51, 8.38], [3.18, 3.68, 9.93], [1.59, 2.75, 12.97], [1.59, 4.59, 14.52], [1.59, 2.75, 16.08], [1.59, 4.59, 19.17], [3.18, 3.67, 20.72], [1.59, 4.59, 22.28], [3.19, 3.64, 25.3], [3.18, 5.49, 26.82], [3.19, 3.66, 28.39], [1.59, 6.43, 6.82], [1.59, 8.26, 8.38], [1.59, 6.43, 9.93], [-0.0, 5.5, 12.97], [6.36, 7.34, 14.52], [0.0, 5.5, 16.08], [-0.0, 7.34, 19.17], [1.59, 6.42, 20.72], [0.0, 7.34, 22.28], [1.59, 6.4, 25.26], [1.6, 8.24, 26.82], [1.6, 6.41, 28.38], [6.35, 3.68, 6.82], [6.35, 5.51, 8.38], [6.35, 3.68, 9.93], [4.77, 2.75, 12.97], [4.77, 4.59, 14.52], [4.77, 2.75, 16.08], [4.77, 4.59, 19.17], [6.36, 3.67, 20.72], [4.77, 4.59, 22.28], [0.01, 3.65, 25.28], [0.01, 5.47, 26.83], [0.01, 3.66, 28.41], [4.76, 6.43, 6.82], [4.76, 8.26, 8.38], [4.76, 6.43, 9.93], [3.18, 5.5, 12.97], [3.18, 7.34, 14.52], [3.18, 5.5, 16.08], [3.18, 7.34, 19.17], [4.77, 6.42, 20.72], [3.18, 7.34, 22.28], [4.78, 6.4, 25.27], [4.78, 8.24, 26.82], [4.77, 6.41, 28.37], [3.18, 9.18, 6.82], [3.18, 0.01, 8.38], [3.18, 9.18, 9.93], [1.59, 8.26, 12.97], [1.59, 10.09, 14.52], [1.59, 8.26, 16.08], [1.59, 10.09, 19.17], [3.18, 9.17, 20.72], [1.59, 10.09, 22.28], [3.19, 9.17, 25.27], [3.19, 0.0, 26.85], [3.18, 9.15, 28.38], [6.35, 9.18, 6.82], [6.35, 0.01, 8.38], [6.35, 9.18, 9.93], [4.77, 8.26, 12.97], [4.77, 10.09, 14.52], [4.77, 8.26, 16.08], [4.77, 10.09, 19.17], [6.36, 9.17, 20.72], [4.77, 10.09, 22.28], [0.01, 9.18, 25.28], [0.01, 0.0, 26.85], [0.01, 9.16, 28.38], [2.53, 4.04, 53.66], [5.87, 2.05, 52.82], [2.81, 7.64, 52.85], [5.92, 0.2, 52.62], [1.25, 2.97, 52.81], [2.9, 5.67, 52.85], [4.45, 8.48, 52.68], [4.17, 3.1, 52.84], [1.14, 8.51, 52.72], [2.67, 0.3, 52.64], [5.96, 5.72, 52.57], [1.1, 4.87, 51.39], [4.4, 4.86, 51.59], [2.72, 2.02, 51.57], [4.3, 10.3, 51.84], [1.13, 10.32, 51.68], [5.96, 7.6, 51.68], [2.78, 3.9, 50.56], [6.05, 9.33, 50.48], [1.24, 1.13, 50.43], [4.42, 6.6, 50.44], [5.86, 3.97, 50.46], [4.2, 1.19, 50.45], [2.71, 9.57, 50.5], [1.05, 6.65, 50.44], [5.87, 2.04, 49.89], [2.69, 7.68, 49.91], [5.94, 5.79, 49.19], [2.83, 0.17, 49.24], [2.94, 3.82, 48.47], [6.12, 9.32, 48.47], [2.9, 1.88, 47.91], [4.59, 4.82, 47.91], [6.08, 7.39, 47.91], [1.42, 10.32, 47.91], [1.18, 4.83, 47.94], [4.36, 10.33, 47.94], [5.96, 2.07, 47.93], [2.78, 7.58, 47.93], [4.46, 6.61, 46.8], [1.28, 6.61, 46.8], [6.04, 3.86, 46.8], [1.28, 1.11, 46.8], [4.46, 1.11, 46.8], [2.87, 9.36, 46.8], [6.13, 5.65, 45.67], [2.95, 0.14, 45.67], [4.55, 2.89, 45.67], [1.37, 8.39, 45.67], [2.83, 5.84, 45.69], [1.14, 2.9, 45.69], [6.01, 0.33, 45.69], [4.31, 8.4, 45.69], [2.79, 3.9, 45.13], [5.97, 9.41, 45.13], [2.91, 7.5, 44.4], [6.09, 2.0, 44.4], [6.22, 5.59, 43.67], [3.04, 0.09, 43.67], [6.17, 3.66, 43.11], [1.51, 6.6, 43.11], [3.0, 9.17, 43.11], [4.69, 1.09, 43.11], [4.46, 6.61, 43.14], [1.28, 1.11, 43.14], [2.88, 3.85, 43.13], [6.06, 9.35, 43.13], [1.37, 8.39, 42.0], [4.55, 8.39, 42.0], [2.96, 5.64, 42.0], [4.55, 2.89, 42.0], [1.37, 2.89, 42.0], [6.14, 0.13, 42.0], [3.04, 7.42, 40.88], [6.22, 1.92, 40.88], [1.47, 4.67, 40.87], [4.65, 10.17, 40.87], [6.11, 7.61, 40.89], [4.41, 4.68, 40.89], [2.93, 2.11, 40.89], [1.23, 10.18, 40.89], [6.06, 5.68, 40.33], [2.89, 0.18, 40.33], [6.18, 9.28, 39.6], [3.01, 3.78, 39.6], [3.13, 7.37, 38.87], [6.31, 1.87, 38.87], [3.09, 5.44, 38.31], [4.79, 8.38, 38.31], [6.27, 10.95, 38.31], [1.61, 2.87, 38.31], [1.37, 8.39, 38.34], [4.55, 2.89, 38.34], [6.15, 5.63, 38.33], [2.98, 0.13, 38.33], [4.65, 10.17, 37.2], [1.47, 10.17, 37.2], [6.24, 7.42, 37.2], [1.47, 4.66, 37.2], [4.65, 4.66, 37.2], [3.06, 1.91, 37.2], [6.32, 9.2, 36.08], [3.14, 3.7, 36.08], [4.74, 6.44, 36.07], [1.57, 0.94, 36.07], [3.03, 9.39, 36.09], [1.33, 6.46, 36.09], [6.2, 3.89, 36.09], [4.51, 0.95, 36.09], [2.99, 7.46, 35.54], [6.15, 1.95, 35.45], [3.09, 0.11, 34.76], [6.31, 5.5, 34.8], [0.05, 9.21, 34.1], [3.25, 3.6, 34.07], [0.04, 7.27, 33.56], [1.71, 10.12, 33.55], [3.23, 1.71, 33.49], [4.9, 4.61, 33.53], [4.69, 10.16, 33.57], [1.51, 4.65, 33.58], [3.11, 7.39, 33.53], [6.26, 1.91, 33.48], [1.62, 0.94, 32.15], [4.79, 0.94, 32.31], [3.19, 9.23, 32.47], [4.81, 6.4, 32.5], [1.56, 6.42, 32.47], [0.0, 3.67, 32.31], [3.26, 10.95, 31.35], [0.05, 5.53, 31.4], [1.74, 8.18, 31.25], [4.82, 2.76, 31.27], [6.35, 0.05, 31.33], [4.64, 8.22, 31.31], [3.13, 5.68, 31.3], [1.52, 2.78, 31.3], [6.34, 9.18, 31.08], [3.15, 3.71, 31.1], [3.32, 7.29, 30.2]], "relaxed_positions_A": [[1.59, 0.93, 6.82], [1.59, 2.76, 8.38], [1.59, 0.93, 9.93], [0.0, 0.0, 12.97], [6.36, 1.83, 14.52], [0.0, 0.0, 16.08], [0.0, 1.83, 19.17], [1.59, 0.92, 20.72], [0.0, 1.83, 22.28], [1.59, 0.92, 25.35], [1.59, 2.74, 26.91], [1.59, 0.91, 28.48], [4.76, 0.93, 6.82], [4.76, 2.76, 8.38], [4.76, 0.93, 9.93], [3.18, 0.0, 12.97], [3.18, 1.83, 14.52], [3.18, 0.0, 16.08], [3.18, 1.83, 19.17], [4.77, 0.92, 20.72], [3.18, 1.83, 22.28], [4.77, 0.91, 25.35], [4.78, 2.74, 26.91], [4.77, 0.91, 28.47], [3.18, 3.68, 6.82], [3.18, 5.51, 8.38], [3.18, 3.68, 9.93], [1.59, 2.75, 12.97], [1.59, 4.59, 14.52], [1.59, 2.75, 16.08], [1.59, 4.59, 19.17], [3.18, 3.67, 20.72], [1.59, 4.59, 22.28], [3.18, 3.64, 25.34], [3.18, 5.49, 26.86], [3.18, 3.67, 28.44], [1.59, 6.43, 6.82], [1.59, 8.26, 8.38], [1.59, 6.43, 9.93], [0.0, 5.5, 12.97], [6.36, 7.34, 14.52], [0.0, 5.5, 16.08], [0.0, 7.34, 19.17], [1.59, 6.42, 20.72], [0.0, 7.34, 22.28], [1.59, 6.4, 25.31], [1.6, 8.24, 26.86], [1.6, 6.41, 28.42], [6.35, 3.68, 6.82], [6.35, 5.51, 8.38], [6.35, 3.68, 9.93], [4.77, 2.75, 12.97], [4.77, 4.59, 14.52], [4.77, 2.75, 16.08], [4.77, 4.59, 19.17], [6.36, 3.67, 20.72], [4.77, 4.59, 22.28], [0.01, 3.64, 25.34], [0.01, 5.48, 26.88], [0.01, 3.66, 28.47], [4.76, 6.43, 6.82], [4.76, 8.26, 8.38], [4.76, 6.43, 9.93], [3.18, 5.5, 12.97], [3.18, 7.34, 14.52], [3.18, 5.5, 16.08], [3.18, 7.34, 19.17], [4.77, 6.42, 20.72], [3.18, 7.34, 22.28], [4.78, 6.4, 25.31], [4.77, 8.25, 26.86], [4.77, 6.41, 28.41], [3.18, 9.18, 6.82], [3.18, 0.01, 8.38], [3.18, 9.18, 9.93], [1.59, 8.26, 12.97], [1.59, 10.09, 14.52], [1.59, 8.26, 16.08], [1.59, 10.09, 19.17], [3.18, 9.17, 20.72], [1.59, 10.09, 22.28], [3.18, 9.18, 25.32], [3.18, 0.01, 26.9], [3.18, 9.15, 28.42], [6.35, 9.18, 6.82], [6.35, 0.01, 8.38], [6.35, 9.18, 9.93], [4.77, 8.26, 12.97], [4.77, 10.09, 14.52], [4.77, 8.26, 16.08], [4.77, 10.09, 19.17], [6.36, 9.17, 20.72], [4.77, 10.09, 22.28], [0.01, 9.19, 25.32], [0.01, 0.0, 26.9], [0.01, 9.15, 28.42], [2.52, 4.04, 53.64], [5.86, 2.05, 52.81], [2.8, 7.64, 52.83], [5.91, 0.2, 52.61], [1.24, 2.98, 52.8], [2.89, 5.67, 52.84], [4.45, 8.48, 52.67], [4.16, 3.1, 52.83], [1.13, 8.51, 52.7], [2.66, 0.3, 52.62], [5.95, 5.73, 52.55], [1.1, 4.87, 51.37], [4.39, 4.87, 51.57], [2.72, 2.02, 51.56], [4.29, 10.3, 51.83], [1.12, 10.32, 51.66], [5.95, 7.6, 51.66], [2.78, 3.91, 50.55], [6.05, 9.34, 50.47], [1.23, 1.13, 50.42], [4.41, 6.6, 50.43], [5.85, 3.97, 50.45], [4.19, 1.19, 50.44], [2.7, 9.57, 50.49], [1.04, 6.65, 50.42], [5.87, 2.05, 49.87], [2.68, 7.69, 49.89], [5.93, 5.8, 49.17], [2.83, 0.17, 49.23], [2.93, 3.82, 48.46], [6.11, 9.32, 48.46], [2.89, 1.89, 47.89], [4.59, 4.82, 47.89], [6.07, 7.39, 47.89], [1.41, 10.33, 47.89], [1.17, 4.83, 47.92], [4.35, 10.34, 47.92], [5.95, 2.08, 47.91], [2.78, 7.58, 47.91], [4.45, 6.61, 46.78], [1.27, 6.61, 46.79], [6.04, 3.86, 46.79], [1.27, 1.11, 46.78], [4.45, 1.11, 46.79], [2.86, 9.37, 46.79], [6.12, 5.65, 45.66], [2.94, 0.15, 45.66], [4.54, 2.89, 45.65], [1.36, 8.39, 45.65], [2.82, 5.84, 45.68], [1.13, 2.9, 45.68], [6.0, 0.33, 45.68], [4.31, 8.41, 45.68], [2.78, 3.91, 45.12], [5.96, 9.41, 45.12], [2.9, 7.51, 44.39], [6.08, 2.0, 44.39], [6.21, 5.6, 43.66], [3.03, 0.09, 43.66], [6.17, 3.67, 43.09], [1.5, 6.6, 43.1], [2.99, 9.17, 43.09], [4.68, 1.1, 43.1], [4.45, 6.61, 43.12], [1.27, 1.11, 43.12], [2.87, 3.85, 43.12], [6.05, 9.36, 43.12], [1.37, 8.39, 41.98], [4.54, 8.39, 41.99], [2.95, 5.64, 41.99], [4.54, 2.89, 41.98], [1.37, 2.89, 41.99], [6.13, 0.14, 41.99], [3.04, 7.43, 40.86], [6.21, 1.92, 40.86], [1.46, 4.67, 40.85], [4.64, 10.17, 40.85], [6.1, 7.62, 40.88], [4.4, 4.68, 40.88], [2.92, 2.11, 40.88], [1.23, 10.19, 40.88], [6.06, 5.68, 40.32], [2.88, 0.18, 40.32], [6.18, 9.29, 39.59], [3.0, 3.78, 39.59], [3.13, 7.38, 38.86], [6.3, 1.87, 38.86], [3.08, 5.45, 38.3], [4.78, 8.38, 38.3], [6.26, 10.95, 38.3], [1.6, 2.88, 38.3], [1.37, 8.39, 38.32], [4.54, 2.89, 38.32], [6.15, 5.63, 38.32], [2.97, 0.13, 38.32], [4.64, 10.17, 37.18], [1.46, 10.17, 37.19], [6.23, 7.42, 37.19], [1.46, 4.67, 37.18], [4.64, 4.67, 37.19], [3.05, 1.92, 37.19], [6.31, 9.21, 36.06], [3.13, 3.7, 36.06], [4.74, 6.45, 36.06], [1.56, 0.94, 36.06], [3.02, 9.4, 36.08], [1.32, 6.46, 36.08], [6.2, 3.89, 36.08], [4.5, 0.96, 36.08], [2.99, 7.46, 35.54], [6.16, 1.95, 35.45], [3.09, 0.12, 34.76], [6.31, 5.5, 34.8], [0.04, 9.21, 34.11], [3.24, 3.6, 34.09], [0.04, 7.28, 33.54], [1.7, 10.13, 33.52], [3.23, 1.71, 33.46], [4.89, 4.61, 33.51], [4.69, 10.17, 33.55], [1.51, 4.64, 33.55], [3.1, 7.4, 33.51], [6.26, 1.91, 33.45], [1.61, 0.95, 32.17], [4.79, 0.94, 32.29], [3.19, 9.24, 32.46], [4.8, 6.4, 32.52], [1.55, 6.42, 32.46], [-0.0, 3.67, 32.3], [3.26, 10.94, 31.32], [0.05, 5.53, 31.38], [1.74, 8.18, 31.24], [4.81, 2.75, 31.24], [6.34, 0.06, 31.3], [4.64, 8.23, 31.3], [3.13, 5.67, 31.29], [1.5, 2.78, 31.27], [6.35, 9.19, 31.14], [3.15, 3.7, 31.16], [3.32, 7.28, 30.23]], "largest_force_eV_per_A": 0.068}, "notes_on_the_results": {"warnings": ["Zn₂SnO₄'s bare levels, and so the dipole, are those of its partly filled plane, and may be far from a real surface's. So may the line-up, where the crystals hardly bond.", "Alone, the slab of Zn₂SnO₄ has rearranged, moving an atom of Zn by 2.1 Å. Its bare levels are that slab's, and the work is measured against it."]}, "run_times": ["structure search with the learned potential PET-MAD and D3 (236 atoms): 639 s on 16 vCPUs (AMD EPYC).", "r²SCAN+rVV10 potentials and edges of a bulk crystal in our DFT code, 2 runs (3 to 14 atoms): 9 to 10 s each on 16 vCPUs (AMD EPYC).", "HSE06 band edges of a bulk crystal in our DFT code, 2 runs (3 to 14 atoms): 15 to 17 s each on 16 vCPUs (AMD EPYC).", "r²SCAN+rVV10 relaxation of a slab in our DFT code, 3 runs (96 to 236 atoms): 44 to 942 s each on 16 vCPUs (AMD EPYC).", "r²SCAN+rVV10 single point of a slab in our DFT code, 3 runs (96 to 236 atoms): 48 to 351 s each on 16 vCPUs (AMD EPYC)."]}